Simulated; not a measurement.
{"formula": "CaPd5", "space_group": "P6/mmm", "property": "orbital make-up of the electronic states", "method": {"name": "r²SCAN, with Löwdin's projections of the states", "program": "our DFT code", "known_error": "In our tests on 61 crystals, our DFT code and VASP agreed within 0.05 eV on a centre and 1 point on a share nine times in ten, but another choice of orbitals often changes a share by 10 to 60% of itself, and typically moves a centre by 0.1 eV, or by 0.3 for an early metal's d and 0.7 for a metal's p."}, "notes": ["Our DFT code projects the states on free atoms' orbitals, made orthogonal by Löwdin's method, and our own script averages over energy, so counts and shares are approximate.", "A shell's centre is the mean energy of the middle 80% of its filled states, over all its element's atoms, and its marks are the means around their 10% and 90% points. Its count includes its share of the bonds, so a formally empty shell has one too.", "Energies are from the Fermi level, and states are counted down to −12 eV. A shell may have gaps between its marks, so its centre is a mean and needn't be a level. Weight in a distant band can pull a mark far out, and the centre too.", "Densities of states are of both spins, and are converged to about 5%, except beside narrow peaks and in dips. Those at the Fermi level are averaged over about 0.1 eV, so beside a steep edge they take in its tail.", "The rest of the states lies in shells that aren't named, such as most elements' outer s, or in no orbital, as between the atoms. Most metals' empty p shells aren't projected on, so their neighbours' counts and shares take in part of that weight.", "The empty d shell of Ca is projected on for the shares, and not for the counts.", "The d shell of Ca is wide enough to take in part of the neighbours' states, so its weight at the Fermi level can be too high."], "caution": "The crystal's structure or ground state is in some doubt; see the notes after the results.", "values": {"filled_shells": {"Pd 4d": {"electrons_per_atom": 9.4, "centre_eV": -2.57, "lower_mark_eV": -4.4, "upper_mark_eV": -0.8}}, "states_at_the_fermi_level_per_eV_per_atom": 0.89, "mean_states_per_eV_per_atom_in_ranges_from_the_fermi_level": {"−1.5 to 0 eV": 1.62, "−0.3 to 0 eV": 0.8, "0 to 0.3 eV": 0.91, "0 to 1.5 eV": 0.38}, "shares_at_the_fermi_level_percent": {"Pd 4d": 86, "Ca 3d": 2, "the rest": 11}, "states_at_the_fermi_level_per_eV_per_atom_of_its_element": {"Ca 3d": 0.13, "Pd 4d": 0.92}}, "structure": {"cell": {"a": 5.298, "c": 4.417}, "sites": [["Ca", "1a", 0, 0, 0], ["Pd", "2c", "1/3", "2/3", 0], ["Pd", "3g", 0.5, 0, 0.5]], "relaxed_in": "r²SCAN", "starting_structure": "a guess, made by putting other elements into another crystal's structure, and relaxing or resizing it with learned potentials"}, "ground_state": {"method": "r²SCAN", "program": "our DFT code", "energy_above_hull_meV_per_atom": 8, "magnetic_order": "none"}, "notes_on_the_results": {"notes": ["Within 1.5 eV of the Fermi level the density of states, per eV and atom and averaged over about 0.1 eV, is highest (3.19) at −1.25 eV. It stays above half of that from −2.03 to −0.83 eV, which reaches beyond those 1.5 eV. Within 1.5 eV of the Fermi level it is lowest (0.23) at +0.50 eV.", "The remaining notes are on the crystal's structure and ground state.", "The crystal's relaxation began in space group P-62m with 6 atoms in the primitive cell, and ended within 0.03 Å of the higher symmetry of space group P6/mmm.", "Learned potentials relaxed some other structures of this formula and put them higher, and DFT didn't calculate them, so one may still be lower."]}, "run_times": {"this_property": ["Our DFT code, r²SCAN single point with density of states, 2 runs (6 atoms, 8×8×8 k-mesh, 2,940-point k-mesh for the density of states): 34 to 44 s each on 4 vCPUs (Intel Xeon).", "Of these, the runs added for the analysis of the shells (methods run: r²SCAN) used 2.3 vCPU-minutes.", "Of these, the runs added for the analysis of the Fermi level (methods run: r²SCAN) used 2.9 vCPU-minutes.", "A calculation may also rest on runs that weren't added for it."]}}